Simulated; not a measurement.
{"film": "amorphous Ga–Zn oxide (Ga:Zn = 1:1)", "defect": "one F in place of an O", "series": "F atoms in place of O in amorphous Ga–Zn oxide (Ga:Zn = 1:1), from site to site", "method": "Plane-wave PAW DFT in our DFT code, at the one k-point (¼, ¼, ¼) and at the film's own fixed lattice. r²SCAN found the structures, with the middle of a smooth cutoff at 330 eV in the searches and then at 540 eV. HSE06, DD-PBE0 and HISS are single points at those structures, at 510 eV. DD-PBE0 has 1/ε∞ = 0.306 of exact exchange, by the film's calculated ε∞, and HISS is a double range-separated hybrid. An even number of electrons was relaxed without spin, and then tested for a lower magnetic state in r²SCAN, but not in the hybrids. \"HSE06, relaxed\" is no single point, but has each structure converged again in HSE06. At each charge DFT relaxed starting structures about the site. Where a first round of those gave a form of the wanted sort, with an even number of electrons, a learned potential proposed more. The lowest form of that sort was taken, which needn't be the lowest in the cell. Where hops were searched, it then settled, step by step, into any lower minimum that it reaches with its charge kept, either over less than 0.2 eV or, if that minimum is no hop away, by a way no higher than its lowest hop. The film wasn't annealed about it. At +1 it's the ion F⁻ at the chosen O's site, or within 2.5 Å of it. At −1, r²SCAN searched for a form that traps two further electrons on metals, of which one lies within 4.2 Å of that site or of the ion. Where there is none, or the level (+1/−1) lies over the conduction edge, it's a shallow donor as far as this search shows, and any such trap is at most metastable. Its starts had the ion at or beside its site, so that form and level are for an ion that has had no time to diffuse away. Parting into a neutral vacancy and a distant ion is often lower, and is estimated apart, where both were calculated. That adds the vacancy's formation energy to that of the added ion that is its cell's lowest in r²SCAN, with no interaction or barrier. Charge 0 wasn't searched, since all three traps of one electron that we tested gave it to the band in a larger cell. A hop moves the defect by over 1.5 Å, or changes which anions are bonded to each other. It keeps its charge all the way, and in r²SCAN has a barrier back of at least 0.15 eV. Ways on which the charge leaves for a band weren't aimed at, and don't count. A move of under 2.5 Å counts only if the ion both loses a metal and gains one. Changing places with an O was hardly searched. A hop may only cross the void that it's in, and leaving that can take several times as much, so the lowest doesn't show how mobile it is. Its hops were aimed at places between the film's atoms. Most leave its own site vacant, though an O may move in. Those by way of a second vacancy, which may be far lower, weren't searched. A hop's barrier is r²SCAN's highest saddle over the start, with no zero-point energy or correction for images. Where it has several, those within 0.1 eV of that one were tested too, and some lower ones, as where its prefactor is large. Its rate adds the waiting time over any of them that lengthens the wait by a quarter or more in some method. An untested one may still be the slowest. A rate is along that one way, and counts no time in any minimum but the start. A hop's end may fall further. A single hop may be undone, so these aren't the activation energies of diffusion. Climbing-image nudged elastic bands (NEBs) ran towards the likeliest neighbouring minima. A saddle was sought at each hump, and any that converged was relaxed down both sides, until saddles, or NEBs with no hump, joined the two ends, or a few rounds had run. The lowest hops found are given, with each sort of end in turn. Rates are from harmonic transition-state theory with quantum modes and no thermal expansion, times Skodje and Truhlar's tunnelling factor for a parabolic barrier. A prefactor is one saddle's rate divided by exp(−barrier/kT), so it includes the zero-point energy, which the barrier leaves out. Every method's rate has r²SCAN's prefactor, in which any other mode within 15 cm⁻¹ of zero counts as 15. The modes are the whole cell's, at the lower cutoff. Structures and charges are r²SCAN's. A way that was still unjoined after a few rounds of NEBs was dropped, unless those put it under every joined hop, in which case more were run. In, Ga and Zn count as bonded to O, F or N within 2.65, 2.35 and 2.5 Å, and to Cl within 0.35 more. Two anions are bonded within 2.1 Å, or 2.3 with Cl. A metal's count of O leaves out an added O₂. Its bond to O is broken or made if it passes that length by 0.15 Å on both sides.", "film's_making": "The film is modelled by 8 cubic, periodic and stoichiometric cells of 162 atoms, with no surface and no hydrogen of their own. A learned potential cooled each from a melt, at 10 K/ps from 1,900 to 700 K, at no pressure. r²SCAN relaxed the cells to zero pressure, though a cube keeps a shear stress of about 1 GPa, and aged them: it put a vacancy (neutral, and +2) or a proton at each O, or a hydride beside each metal atom, relaxed, undid that and relaxed again, and kept any form that was over 0.04 eV lower with no O–O or metal–metal bond. A wider search can still find lower ones. A sputtered or ALD film isn't made so, and its structure may differ.", "known_errors": "At 14 sites of seven such defects in two compositions, r²SCAN's search was repeated with about twice the starts and paths. Two, of F and Cl in an O's place, found lower starts and hadn't ended. Of the others' 14 lowest barriers, eight stayed within 0.05 eV, and six fell, by 3 to 23%, so a lower hop is often missed. Converged again in cells four times as large, in r²SCAN at the lower cutoff, 13 barriers moved by 0.06 eV (root mean square; 4% of their mean), and one of them by about 20%. Another, which moves 26 atoms, didn't converge there. At the same structures, 94 r²SCAN barriers, none of them O₂'s, differed in VASP by 0.05 eV (root mean square; 4% of their mean), and the oxide ion's by 9%. Against the RPA at the same structures, 131 barriers of F, Cl, N₂ and the oxide ion differed by 8% in r²SCAN, 4% in HSE06, 5% in DD-PBE0 and 14% in HISS (root mean squares, over their mean of 1.3 eV). These defects' prefactors weren't tested, and nor was the harmonic approximation.", "lab_check": "We know of no measured barrier or rate that is surely this defect's, so these values are unchecked.", "cell": {"atoms": "Ga36 Zn36 O90", "side_Å": 12.53, "film's_density_g/cm³": 5.17}, "site": "cell 2, site 102 (Ga3), an O that was chosen at random, apart from its cell's others", "charges": [{"charge": "+1", "start": {"it_is": "a fluoride ion", "its_anions": [{"atom": "F", "its_metals_(and_how_many_O_each_has)": "Ga at 1.90 Å (3 O), Ga at 1.93 Å (3 O)", "Bader_charge_e": -0.78}]}, "search": "18 relaxations at neighbouring places, 18 NEBs and 19 saddles, some of which may be the same", "hops": [{"hop": "F moves to another place", "its_move_Å": 2.64, "its_metals": {"kept": "none", "lost": "Ga2", "gained": "GaZn"}, "from_its_site_at_the_start_and_the_end_Å": [0.1, 2.6], "an_O_ends_within_1_Å_of_where_it_was": false, "saddles_on_the_way": 1, "film's_change": {"furthest_move": "F by 2.64 Å", "move_over_0.5_Å": "1 F, 4 O and 1 Ga", "bonds_broken": "1 Ga–O and 2 Zn–O", "bonds_made": "5 Ga–O and 3 Zn–O"}, "saddle": {"its_unstable_mode_moves_most": "F", "its_anions": [{"atom": "F", "its_metals_(and_how_many_O_each_has)": "Ga at 2.12 Å (4 O), Zn at 2.19 Å (4 O)", "Bader_charge_e": -0.79}], "atoms_within_3.5_Å_of_the_moving_F_xyz": "F 0.00 0.00 0.00; Ga 0.36 -1.12 -1.76; Zn -1.46 1.63 -0.05; Ga 2.12 -0.91 0.61; O 2.03 0.48 -1.21; O 1.33 -2.18 -0.46; O -1.38 -1.84 -1.33; O 0.27 2.77 -0.18; O -0.91 -2.30 1.53; O -1.50 1.73 1.88; O -2.04 1.09 -1.93; Ga 2.05 2.23 -0.56; Ga -2.69 -0.61 -1.63; O 1.81 -1.58 2.29; Ga 0.12 -3.31 0.46; O -3.35 -0.48 0.10; Ga -2.62 -1.87 1.11; O -0.42 -0.42 -3.39", "imaginary_wavenumber_cm⁻¹": 130}, "end": {"it_is": "a fluoride ion", "its_anions": [{"atom": "F", "its_metals_(and_how_many_O_each_has)": "Zn at 1.97 Å (3 O), Ga at 1.99 Å (4 O)", "Bader_charge_e": -0.8}]}, "end_over_the_start_eV": {"r²SCAN": 1.58, "HSE06": 1.65, "DD-PBE0": 1.72, "HISS": 1.95, "HSE06, relaxed": 1.65}, "barrier_eV": {"r²SCAN": 1.73, "HSE06": 1.83, "DD-PBE0": 1.93, "HISS": 2.16, "HSE06, relaxed": 1.83}, "barrier's_range_across_methods": {"eV": 0.42, "percent_of_their_mean": 22}, "zero-point_change_eV": -0.11, "rates": {"100 °C": {"prefactor_THz": 800.0, "log10_of_the_rate_per_second": {"r²SCAN": -8.5, "HSE06": -9.8, "DD-PBE0": -11.1, "HISS": -14.3, "HSE06, relaxed": -9.8}, "range_in_decades": 5.7}, "250 °C": {"prefactor_THz": 520.0, "log10_of_the_rate_per_second": {"r²SCAN": -2.0, "HSE06": -2.9, "DD-PBE0": -3.8, "HISS": -6.1, "HSE06, relaxed": -2.9}, "range_in_decades": 4.1}, "400 °C": {"prefactor_THz": 430.0, "log10_of_the_rate_per_second": {"r²SCAN": 1.6, "HSE06": 0.9, "DD-PBE0": 0.2, "HISS": -1.5, "HSE06, relaxed": 0.9}, "range_in_decades": 3.2}}}], "barriers_of_the_other_hops_that_were_found,_in_r²SCAN_at_the_lower_cutoff_eV": [2.4, 2.71, 3.47], "notes": ["r²SCAN's search also met a minimum 0.42 eV under the start, with the defect 2.8 Å away and 11 of the atoms moved by over 0.5 Å."]}], "note_on_the_runs": "A run of rough relaxations has up to four, with the time of all and the steps of the longest.", "run_times": ["rough r²SCAN relaxations of a search, in our DFT code, 5 runs (162 atoms): 309 to 972 s each on 4 vCPUs (AMD EPYC, AMD EPYC 9755, Intel Xeon).", "rough r²SCAN bands, with their saddles and descents, in our DFT code, 18 runs (162 atoms): 367 to 5,352 s each on 4 vCPUs (AMD EPYC, AMD EPYC 9755, Intel Xeon).", "r²SCAN saddle search and single point, in our DFT code (162 atoms): 232 s on 8 vCPUs (AMD EPYC 9755).", "single points in HSE06, DD-PBE0, HISS, with the search for lower states, in our DFT code, 2 runs (162 atoms): 36 to 48 s each on one H100.", "HSE06 saddle search and single point, in our DFT code (162 atoms): 31 s on one H100.", "r²SCAN relaxation and single point, in our DFT code (162 atoms): 241 s on 8 vCPUs (AMD EPYC 9755).", "HSE06 relaxation and single point, in our DFT code (162 atoms): 20 s on one H100.", "the whole cell's rough r²SCAN force constants, by finite differences, in our DFT code, 2 runs (162 atoms): 184 to 198 s each on one H100."]}